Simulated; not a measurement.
{"material": "perovskite BaTiO₃ with 6 La for Ba and 6 Al for Ti in 8 formula units, with its cations in a quasi-random order, stress-free", "wanted": "its energy against competing phases", "series": ["perovskite ATiO₃ with 6 La for A and 6 Al for Ti in 8 formula units, with its cations in a quasi-random order, stress-free: A changes", "perovskite BaTiO₃ with n times 1 La for Ba and 1 Al for Ti, with its cations in a quasi-random order, stress-free: the share changes", "perovskite BaTiO₃ with 6 M for Ba and 6 Al for Ti in 8 formula units, with its cations in a quasi-random order, stress-free: M changes"], "method": "Plane-wave PAW DFT in VASP 6.6.1 (a patched build, r10), at 0 K and without spin, in a neutral periodic cell, Ba₂La₆Ti₂Al₆O₂₄. It has a cutoff of 600 eV, mostly the GW potentials, a correction for Pulay stress, and 8 k-points, moved a quarter of a step off Γ. Its cations' order is the one in that cell whose pair correlations are nearest to a random alloy's. The learned potential PET-MAD searched for distortions from 34 shaken starts, and PBEsol relaxed its lowest minimum. As the cell repeats, its remaining Ba and Ti atoms form endless rows of sites under 4 Å apart. Each functional relaxed the atoms and the lattice itself, and went on downhill wherever a vibration at Γ was unstable, alone or with a strain, whose stiffness was taken from the learned potential. So only distortions with this cell's period were tried. Each other phase has its own search and relaxations, in a cell and on a k-mesh of its own. HSE06's energies are for the r²SCAN+rVV10 structures, as PBEsol's on a fine k-mesh plus the hybrid's change from it on a coarse one.", "definitions": "A formula unit is that of the undoped host, BaTiO₃, with its share of any added or missing atoms. Energies have no zero-point or thermal part, and no surfaces. A cell's framework is the bonds of the cations on Ti's sites, up to 1.3 times each one's mean length. The cell counts as its phase while it keeps most of the ideal framework's bonds, gains few others, and keeps roughly its shape, so it may be tilted, distorted, or rebuilt around a dopant. Coordinations are Hoppe's effective ones. Other compounds of these elements, which weren't tried, may lie lower.", "known_errors": ["These energies have no check against measurements for such oxides.", "In four cases, finer k-meshes moved these energies by up to 1.5 meV per formula unit (6% of that difference), and HSE06's by up to 4 meV (1% of that one).", "A doped cell is one arrangement, and not an average over them. So the arrangement, and the cell's shape, can decide the sign of a change, and of a trend with the share.", "The learned potential slightly favours polar forms. Of the first 135 cells that were searched again from another seed, two ended lower, by 1 and 4 meV per formula unit. "], "a_formula_unit_could_split_into": {"perovskite BaTiO₃": 0.25, "perovskite LaAlO₃": 0.75}, "its energy over the compounds into which it could split, in meV per formula unit": {"r²SCAN+rVV10": 124.5, "PBEsol": 106.6, "LDA": 103.7, "HSE06": 115.5, "methods_agree_on_the_sign": "yes"}, "each_phase_in_r²SCAN+rVV10": {"perovskite": {"space_group": "Ama2", "a_b_c_A": [3.838, 3.833, 3.838], "volume_per_formula_unit_A3": 56.47, "mean_bond_A_and_coordination": {"Ba": [2.783, 11.8], "La": [2.664, 11.4], "Al": [1.918, 6.0], "Ti": [1.938, 6.0]}, "framework's_bonds": {"ideal": 48, "lost": 0, "new": 0}, "largest_shift_from_an_ideal_site_A": 0.24, "HSE06_gap_eV": 4.18}, "perovskite BaTiO₃": {"space_group": "R3m", "a_b_c_A": [4.005, 4.005, 4.007], "volume_per_formula_unit_A3": 64.27, "mean_bond_A_and_coordination": {"Ba": [2.829, 11.9], "Ti": [1.952, 5.1]}, "framework's_bonds": {"ideal": 24, "lost": 0, "new": 0}, "largest_shift_from_an_ideal_site_A": 0.19, "HSE06_gap_eV": 3.87}, "perovskite LaAlO₃": {"space_group": "Imma", "a_b_c_A": [3.784, 3.775, 3.784], "volume_per_formula_unit_A3": 54.04, "mean_bond_A_and_coordination": {"La": [2.65, 11.4], "Al": [1.896, 6.0]}, "framework's_bonds": {"ideal": 24, "lost": 0, "new": 0}, "largest_shift_from_an_ideal_site_A": 0.18, "HSE06_gap_eV": 5.15}}, "run_times": ["a search with the learned potential PET-MAD, 3 runs (20 to 40 atoms): 81 to 229 s each on 16 vCPUs (AMD EPYC).", "PBEsol relaxation in VASP, 2 runs (40 atoms): 395 to 559 s each on 32 vCPUs (AMD EPYC).", "PBEsol forces on displaced atoms in VASP, 4 runs (40 atoms): 1,423 to 1,925 s each on 32 vCPUs (AMD EPYC, Intel Xeon).", "r²SCAN+rVV10 relaxation in VASP, 2 runs (40 atoms): 1,209 to 1,502 s each on 32 vCPUs (AMD EPYC).", "PBEsol permittivity and Born charges by perturbation theory in VASP, 2 runs (40 atoms): 1,409 to 1,544 s each on 32 vCPUs (AMD EPYC).", "r²SCAN+rVV10 forces on displaced atoms in VASP, 3 runs (40 atoms): 1,146 to 1,364 s each on 32 vCPUs (AMD EPYC, Intel Xeon).", "r²SCAN+rVV10 relaxation under constant forces in VASP, 2 runs (40 atoms): 966 to 1,561 s each on 32 vCPUs (AMD EPYC, Intel Xeon).", "r²SCAN+rVV10 levels on a fine mesh in VASP (40 atoms): 789 s on 32 vCPUs (AMD EPYC).", "PBEsol relaxation under constant forces in VASP (40 atoms): 654 s on 32 vCPUs (Intel Xeon).", "PBEsol levels on a fine mesh in VASP, 2 runs (40 atoms): 430 to 506 s each on 32 vCPUs (AMD EPYC, Intel Xeon).", "LDA relaxation in VASP (40 atoms): 455 s on 32 vCPUs (AMD EPYC).", "LDA forces on displaced atoms in VASP (40 atoms): 1,466 s on 32 vCPUs (AMD EPYC).", "LDA permittivity and Born charges by perturbation theory in VASP (40 atoms): 1,297 s on 32 vCPUs (AMD EPYC).", "LDA relaxation under constant forces in VASP (40 atoms): 335 s on 32 vCPUs (AMD EPYC).", "LDA levels on a fine mesh in VASP (40 atoms): 547 s on 32 vCPUs (AMD EPYC).", "HSE06 single point in VASP, 3 runs (20 to 40 atoms): 255 to 791 s each on 32 vCPUs (AMD EPYC).", "dielectric-dependent hybrid single point in VASP (40 atoms): 529 s on 32 vCPUs (Intel Xeon).", "PBEsol relaxation in VASP, 8 runs (20 atoms): 97 to 380 s each on 16 vCPUs (AMD EPYC, Intel Xeon).", "PBEsol forces on displaced atoms in VASP, 4 runs (20 atoms): 767 to 889 s each on 16 vCPUs (AMD EPYC, Intel Xeon).", "r²SCAN+rVV10 relaxation in VASP, 2 runs (20 atoms): 628 to 671 s each on 16 vCPUs (AMD EPYC).", "PBEsol permittivity and Born charges by perturbation theory in VASP, 2 runs (20 atoms): 805 to 1,120 s each on 16 vCPUs (AMD EPYC, Intel Xeon).", "r²SCAN+rVV10 forces on displaced atoms in VASP, 4 runs (20 atoms): 537 to 859 s each on 16 vCPUs (AMD EPYC).", "LDA relaxation in VASP, 2 runs (20 atoms): 174 to 229 s each on 16 vCPUs (AMD EPYC, Intel Xeon).", "LDA forces on displaced atoms in VASP, 2 runs (20 atoms): 360 to 547 s each on 16 vCPUs (AMD EPYC).", "PBEsol levels on a fine mesh in VASP, 2 runs (20 atoms): 130 to 291 s each on 16 vCPUs (AMD EPYC)."]}